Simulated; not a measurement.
{"material": "P6/mmm MgB₂(0001) on Pmc2₁ InGaN₂(100) [wurtzite (11-20)]", "family": "metals on semiconductors and insulators", "design": {"substrate": "InGaN2", "film": "MgB2", "fit": 1}, "method": "One abrupt interface between two stoichiometric slabs in vacuum, at 0 K, with the film strained to the substrate. Indices are on the axes of each space group's standard setting. Each crystal was relaxed beforehand in r²SCAN+rVV10 in VASP. The learned potential PET-MAD ranked its faces and endings, and with D3 chose the arrangement, and but for magnetic metals and some other magnets set the film's thinning and inner displacements and each slab's far face, which DFT holds as they are. r²SCAN+rVV10 in our DFT code (PAW, 480 eV, dipole correction) relaxed up to 6 Å on each side of the interface, and the same atoms of each slab alone, for up to three pairs of endings. The values are those of the pair with the highest work of separation less the cost of its two cuts, which is the potential's less what the bare slabs gain in DFT. Band edges are those of the unstrained bulk crystals in HSE06, plus any spin–orbit shift from r²SCAN in VASP, lined up by the atoms' potentials in each slab's middle, and followed to the interface along any field there.", "check_against_measurements": {"summary": "The barriers were compared with published measurements on 249 pairs, whatever face was measured and with a pair's two barriers related by its measured gap, and were 0.45 eV off for electrons and 0.53 for holes (root mean square), with the largest misses on wide gaps. Their differences between two substrates under one metal beat predicting none, though for electrons only narrowly without the gaps of over 5 eV, but those between two metals on one substrate didn't: they were 0.44 eV off against 0.38, though 70% of those measured at 0.2 eV or more had the right sign. The works were compared with those of 62 pairs, mostly from liquid drops on ceramics or glass and then raised by 28% (the median by which the solid metals' calculated surface energies exceed their liquids' measured surface tensions), and were 0.76 J/m² too high on average, most of all on nitrides, SiC and diamond, and their differences were worse than predicting none (1.04 against 0.54 J/m²). The dipole is unchecked. Where two metals' barriers were calculated to differ by 0.65 eV or more, the measured difference was typically a third of that, so a ranking of metals is the calculation's, and may not hold in real contacts. The 25 electron barriers that were calculated at 0.6 eV or less, with 1.5 eV or more for holes, were 0.5 eV too low on average. About a fifth of the library was added after this comparison: most of its magnets, ordered alloys and semimetals, every crystal of over 24 atoms, and those with Pr, Nd or a noble gas. Eleven electron barriers with those metals, seven of them Cr's, were then 0.77 eV off, or 0.43 without Cr on BN, which was 2.2 eV too low. Three more were stopped unfinished.", "properties": {"electron barrier": {"bar": "missed, with an error in a change of substrate of 0.63 eV, against a bar of 0.40 and 1.31 for predicting no change", "least_change_taken_as_resolved": "0.65 eV"}, "hole barrier": {"bar": "missed, with an error in a change of substrate of 0.80 eV, against a bar of 0.40 and 1.71 for predicting no change", "least_change_taken_as_resolved": "0.8 eV"}}, "failed": {"a barrier's change between two metals on one substrate": "an error of 0.44 eV, against a bar of 0.40 and 0.38 for predicting no change", "work of separation": "an error in a change of 1.04 J/m², against a bar of 0.45 and 0.54 for predicting no change"}}, "known_limit": "Against measurements of liquid metals on crystals with a gap, this method's works of separation did worse than predicting no change. They are those of ideal, clean faces, and can be many times the measured ones, above all on diamond, SiC and nitrides.", "warnings": ["Under this face, InGaN₂'s ordered cell has planes with unlike shares of In and Ga, where a random alloy's are alike. So its bare levels and the values belong to this ordering and ending, and needn't be the alloy's.", "InGaN₂ is a small ordered cell, which stands for a crystal whose mixed atoms are usually disordered. Its gap and band edges may differ from a random one's by a few tenths of an eV.", "Nothing tests how far the two crystals would react in time, or whether this interface could be grown. Other faces, endings or oxygen contents can give very different values."], "caution": "Some of these results are doubtful; see the notes after them.", "substrate": {"formula": "InGaN2", "space_group": "Pmc2_1", "lattice_lengths_A": [3.341, 5.848, 5.45], "face": "(100)", "cells_in_the_ending": 1, "outer_planes_before_relaxing": "Ga₂N₂, In₂N₂ at 1.7 Å", "on_the_relaxed_bare_face": "each element's outermost atom lies at a depth of 0.0 Å for N, 0.3 Å for Ga and 1.6 Å for In", "hse06_gap_eV": 1.59, "r2scan_rvv10_gap_without_spin_orbit_coupling_eV": 0.82, "spin_orbit_coupling_included": true, "bare_ionisation_energy_eV": 6.71, "bare_electron_affinity_eV": 5.11}, "film": {"formula": "MgB2", "space_group": "P6/mmm", "lattice_lengths_A": [3.068, 3.068, 3.491], "face": "(0001)", "cells_in_the_ending": 1, "outer_planes_before_relaxing": "B₂, Mg at 1.7 Å", "on_the_relaxed_bare_face": "each element's outermost atom lies at a depth of 0.0 Å for B and 1.8 Å for Mg", "note": "The lattice lengths are the unstrained crystal's, and the bare levels the strained film's.", "bare_work_function_eV": 5.97}, "fit": "4 cells of MgB₂(0001) on 1 of InGaN₂(100), with [1-100] along [001], in 31.9 Å² and 104 atoms; the film is strained by +2.6% and −4.7% in the plane and +0.5% along its normal", "values": {"electron_barrier_eV": -0.5, "hole_barrier_eV": 2.09, "work_of_separation_J_per_m2": 3.02, "shortest_distance_across_A": 1.57, "interface_dipole_eV": 1.35}, "standard_errors": {"electron_barrier_eV": 0.5, "hole_barrier_eV": 0.5, "interface_dipole_eV": 0.5}, "definitions": {"electron_barrier_eV": "The substrate's conduction edge less the Fermi level.", "hole_barrier_eV": "The Fermi level less the substrate's valence edge.", "work_of_separation_J_per_m2": "The energy to part the interface into two relaxed slabs, with the film still strained.", "shortest_distance_across_A": "The shortest distance between an atom of the substrate and one of the film.", "interface_dipole_eV": "How far joining raises the film's levels against the substrate's, from where a common vacuum level puts them.", "standard_errors": "Rough allowances for tied endings, a field in a slab, charge in r²SCAN's bands or a semimetal's gap on the k-mesh. They aren't statistical, and leave out the method's own error."}, "search": ["the learned potential PET-MAD, with D3's dispersion, relaxed 32 placings of 4 pairs of endings, and has a work of separation of 3.25 J/m² for this one", "InGaN₂ ends, before relaxing and in one cell of its face, in Ga₂N₂, In₂N₂ at 1.7 Å", "MgB₂ ends, before relaxing and in one cell of its face, in B₂, Mg at 1.7 Å", "InGaN₂'s indices are on its ordered cell's axes, and its (100) is the (11-20) face of its parent wurtzite"], "other_endings": ["in the same DFT with InGaN₂ ending in In₂N₂, Ga₂N₂ at 1.7 Å, which ranks 0.67 J/m² behind: electron barrier −0.48 eV, hole barrier 2.07 eV, dipole +2.51 eV and work of separation 2.34 J/m², with a bare ionisation energy of 5.53 eV for InGaN₂ and B–N nearest across (its joined cell's furthest atom, of B, moved 0.85 Å; less sure, for charge in r²SCAN's own bands and a negative barrier)", "in the same DFT with MgB₂ ending in Mg, B₂ at 1.7 Å, which ranks 1.03 J/m² behind: electron barrier −0.20 eV, hole barrier 1.79 eV, dipole −0.61 eV and work of separation 2.18 J/m², with a bare work function of 4.30 eV for MgB₂ and Mg–N nearest across (its joined cell's furthest atom, of N, moved 0.25 Å; less sure, for charge in r²SCAN's own bands and a negative barrier)"], "bonding": "shortest distance across 1.57 Å (B–N, the film's atom first); contacts within 1.17 times their covalent radii and 0.7 Å of both atoms' shortest: B–N 12.6 per nm² at 1.57 Å, B–Ga 12.6 per nm² at 2.12–2.13 Å", "structure": {"cell_A": [[5.45, 0.0, 0.0], [0.0, 5.848, 0.0], [0.0, 0.0, 50.4]], "symbols": "In In N N Ga Ga N N In In N N Ga Ga N N In In N N Ga Ga N N In In N N Ga Ga N N In In N N Ga Ga N N In In N N Ga Ga N N In In N N Ga Ga N N Mg B B Mg B B Mg B B Mg B B Mg B B Mg B B Mg B B Mg B B Mg B B Mg B B Mg B B Mg B B Mg B B Mg B B Mg B B Mg B B", "substrate_atoms": 56, "positions_from_the_learned_potential_A": [[0.11, 4.96, 7.66], [2.84, 0.89, 7.67], [2.16, 4.76, 7.56], [4.89, 1.09, 7.56], [2.73, 3.87, 9.17], [0.0, 1.98, 9.18], [4.67, 3.75, 9.17], [1.95, 2.1, 9.17], [0.0, 4.83, 10.87], [2.73, 1.01, 10.87], [2.18, 4.77, 10.88], [4.9, 1.08, 10.87], [2.73, 3.86, 12.53], [0.01, 1.99, 12.53], [4.68, 3.76, 12.53], [1.95, 2.09, 12.53], [0.0, 4.84, 14.21], [2.73, 1.01, 14.21], [2.17, 4.77, 14.21], [4.9, 1.08, 14.21], [2.73, 3.86, 15.88], [0.01, 1.99, 15.88], [4.68, 3.76, 15.88], [1.95, 2.09, 15.88], [0.0, 4.84, 17.55], [2.73, 1.01, 17.55], [2.17, 4.77, 17.55], [4.9, 1.08, 17.55], [2.73, 3.86, 19.22], [0.01, 1.99, 19.22], [4.68, 3.76, 19.22], [1.95, 2.09, 19.22], [0.0, 4.84, 20.89], [2.73, 1.01, 20.89], [2.17, 4.77, 20.89], [4.9, 1.08, 20.89], [2.73, 3.86, 22.56], [0.01, 1.99, 22.56], [4.68, 3.76, 22.56], [1.95, 2.09, 22.56], [0.0, 4.84, 24.23], [2.73, 1.01, 24.23], [2.17, 4.77, 24.23], [4.9, 1.08, 24.23], [2.74, 3.87, 25.85], [0.02, 1.98, 25.85], [4.68, 3.75, 25.93], [1.96, 2.1, 25.93], [5.43, 4.78, 27.63], [2.7, 1.07, 27.63], [2.16, 4.84, 27.46], [4.89, 1.0, 27.46], [2.53, 4.16, 29.17], [5.25, 1.69, 29.17], [5.24, 3.58, 29.43], [2.52, 2.27, 29.43], [5.25, 2.19, 42.84], [1.62, 2.19, 41.17], [0.7, 3.66, 41.17], [5.24, 2.2, 39.43], [1.62, 2.19, 37.72], [0.69, 3.65, 37.72], [5.24, 2.19, 35.96], [1.61, 2.19, 34.25], [0.71, 3.65, 34.25], [5.25, 2.22, 32.53], [1.61, 2.15, 30.7], [0.7, 3.71, 30.7], [5.25, 5.12, 42.84], [1.62, 5.12, 41.17], [0.7, 0.73, 41.17], [5.24, 5.12, 39.43], [1.62, 5.12, 37.72], [0.69, 0.73, 37.72], [5.24, 5.12, 35.96], [1.61, 5.12, 34.25], [0.7, 0.73, 34.25], [5.24, 5.1, 32.55], [1.65, 5.16, 30.87], [0.65, 0.69, 30.86], [2.52, 3.66, 42.84], [4.34, 3.65, 41.17], [3.42, 5.12, 41.17], [2.52, 3.66, 39.43], [4.34, 3.65, 37.72], [3.42, 5.12, 37.72], [2.52, 3.66, 35.96], [4.33, 3.66, 34.25], [3.43, 5.12, 34.25], [2.52, 3.64, 32.53], [4.33, 3.7, 30.7], [3.38, 5.16, 30.86], [2.52, 0.73, 42.84], [4.34, 0.73, 41.17], [3.42, 2.19, 41.17], [2.52, 0.73, 39.43], [4.34, 0.73, 37.72], [3.42, 2.19, 37.72], [2.52, 0.73, 35.96], [4.34, 0.73, 34.25], [3.43, 2.19, 34.25], [2.52, 0.75, 32.55], [4.38, 0.69, 30.87], [3.43, 2.14, 30.7]], "relaxed_positions_A": [[0.11, 4.96, 7.66], [2.84, 0.89, 7.67], [2.16, 4.76, 7.56], [4.89, 1.09, 7.56], [2.73, 3.87, 9.17], [0.0, 1.98, 9.18], [4.67, 3.75, 9.17], [1.95, 2.1, 9.17], [0.0, 4.83, 10.87], [2.73, 1.01, 10.87], [2.18, 4.77, 10.88], [4.9, 1.08, 10.87], [2.73, 3.86, 12.53], [0.01, 1.99, 12.53], [4.68, 3.76, 12.53], [1.95, 2.09, 12.53], [0.0, 4.84, 14.21], [2.73, 1.01, 14.21], [2.17, 4.77, 14.21], [4.9, 1.08, 14.21], [2.73, 3.86, 15.88], [0.01, 1.99, 15.88], [4.68, 3.76, 15.88], [1.95, 2.09, 15.88], [0.0, 4.84, 17.55], [2.73, 1.01, 17.55], [2.17, 4.77, 17.55], [4.9, 1.08, 17.55], [2.73, 3.86, 19.22], [0.01, 1.99, 19.22], [4.68, 3.76, 19.22], [1.95, 2.09, 19.22], [0.0, 4.84, 20.89], [2.73, 1.01, 20.89], [2.17, 4.77, 20.89], [4.9, 1.08, 20.89], [2.73, 3.86, 22.56], [0.01, 1.99, 22.56], [4.68, 3.76, 22.56], [1.95, 2.09, 22.56], [0.0, 4.84, 24.23], [2.73, 1.01, 24.23], [2.17, 4.77, 24.23], [4.9, 1.08, 24.23], [2.74, 3.86, 25.86], [0.02, 1.99, 25.86], [4.68, 3.75, 25.93], [1.96, 2.1, 25.93], [5.42, 4.79, 27.64], [2.69, 1.06, 27.64], [2.16, 4.84, 27.45], [4.88, 1.01, 27.45], [2.53, 4.18, 29.18], [5.25, 1.67, 29.18], [5.25, 3.57, 29.43], [2.53, 2.28, 29.43], [5.25, 2.19, 42.94], [1.62, 2.19, 41.27], [0.71, 3.66, 41.27], [5.25, 2.2, 39.52], [1.63, 2.19, 37.82], [0.7, 3.65, 37.82], [5.25, 2.19, 36.06], [1.64, 2.2, 34.28], [0.69, 3.65, 34.28], [5.26, 2.22, 32.54], [1.63, 2.15, 30.71], [0.7, 3.71, 30.71], [5.25, 5.12, 42.94], [1.62, 5.12, 41.27], [0.71, 0.73, 41.27], [5.25, 5.12, 39.52], [1.63, 5.12, 37.82], [0.7, 0.73, 37.82], [5.25, 5.12, 36.06], [1.64, 5.11, 34.28], [0.69, 0.73, 34.28], [5.25, 5.11, 32.55], [1.67, 5.16, 30.87], [0.66, 0.69, 30.85], [2.53, 3.66, 42.94], [4.35, 3.65, 41.27], [3.43, 5.12, 41.27], [2.53, 3.66, 39.52], [4.35, 3.66, 37.82], [3.43, 5.12, 37.82], [2.53, 3.66, 36.06], [4.36, 3.65, 34.28], [3.41, 5.11, 34.28], [2.53, 3.63, 32.54], [4.35, 3.7, 30.71], [3.39, 5.16, 30.85], [2.53, 0.73, 42.94], [4.35, 0.73, 41.27], [3.43, 2.19, 41.27], [2.53, 0.73, 39.52], [4.35, 0.73, 37.82], [3.43, 2.19, 37.82], [2.53, 0.73, 36.06], [4.37, 0.73, 34.28], [3.42, 2.2, 34.28], [2.53, 0.74, 32.55], [4.39, 0.69, 30.87], [3.43, 2.14, 30.71]], "largest_force_eV_per_A": 0.016}, "notes_on_the_results": {"warnings": ["The Fermi level has reached r²SCAN's own conduction band, whose carriers hold it back, so the barriers are less sure. The edges are read just behind the relaxed atoms.", "A negative barrier's size isn't reliable, since the edges were corrected after the charge had settled, and the k-mesh misses the band's extremum. It means that there is little or no barrier, and that the other is about the gap."]}, "run_times": ["structure search with the learned potential PET-MAD and D3 (104 atoms): 215 s on 16 vCPUs (AMD EPYC).", "r²SCAN+rVV10 potentials and edges of a bulk crystal in our DFT code (8 atoms): 4 s on 16 vCPUs (AMD EPYC).", "HSE06 band edges of a bulk crystal in our DFT code (8 atoms): 22 s on 16 vCPUs (AMD EPYC).", "r²SCAN+rVV10 relaxation of a slab in our DFT code, 7 runs (48 to 104 atoms): 67 to 1,403 s each on 16 vCPUs (AMD EPYC, Intel Xeon).", "r²SCAN+rVV10 single point of a slab in our DFT code, 7 runs (48 to 104 atoms): 48 to 235 s each on 16 vCPUs (Intel Xeon)."]}